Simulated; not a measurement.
{"series": "Wet etching by H₃O⁺ (hydrolysis), with 4 further water molecules: Ga(OH)₂(H₂O) bound to an element of group V", "what_changes": "the group that leaves", "about": "These values are gathered from the members' own records, and the series may have further members that aren't given here. A pair of members is compared in the methods that have both. The methods disagree on it if two put it in opposite orders, each by more than any stated margin, and it's otherwise too close to tell if one is within that margin. Signs are counted likewise. A percentage is null where the mean size is within the margin. Agreement between methods doesn't show that they're right.", "quantities": [{"quantity": "the free-energy barrier at 25 °C, in kJ/mol, as the largest rise from the separate reactants, their complex or an intermediate", "methods_and_checks": ["Each cluster is a free molecule, whose name gives the bond that breaks after a dash, or as atoms 1 and 2 of its SMILES, and one step's rate isn't a film's etch rate. The functionals' values are def2-TZVPD single points by PySCF 2.15.1, in SMD water unless another continuum is named, on B3LYP-D4's structures, which a learned potential proposed, and with B3LYP-D4's vibrations. Any CCSD(T) is Psi4 1.11's DLPNO, with MP2's correction to the basis limit and ωB97M-V's solvation. The separate reactants are the cluster alone, and the etchant with its waters, each at 1 mol/L but for water, which is pure. Every method's barrier is along the path whose top is the lowest found by ωB97M-V, though it may start from a minimum beside that path, and every method's highest free energy is on that same path, which needn't be the lowest by the other methods. These calculations missed their check against measurements. ωB97M-V's barriers are 13 kJ/mol (17%) off on average for molecules in water, and order 49 of 53 clearly different pairs rightly, but its differences are about as far off as the measured ones are large. Against films' etch rates it's 27 kJ/mol (30%) off for Si, Ge and their compounds, and 44 (54%) too low for metals' oxides. It orders only 24 of 35 clear pairs of films rightly, and wrongly makes nitride faster than silica in dilute HF, and Ge slower than Si in H₂O₂.", "A metal starts with at most four neighbours here, fewer than it has in many solids, and so may react far more easily than its film. Its levels include its uptake of water, which is taken to be fast, so they aren't like for like with a nonmetal's. It can take up only the case's own few waters, which it shares with any second metal, so it may still have too few.", "Water's own path also runs in such a bath, so a barrier above water's doesn't mean that this etchant slows the step."], "members": [{"member": "Ga(OH)₂(H₂O)–PH₂", "note": "Hydrolysis.", "ωB97M-V": 70.5, "PBE0-D3(BJ)": 57.0, "r²SCAN-D4": 54.1, "LC-ωPBE-D3(BJ)": 54.5, "ωB97M-V in C-PCM": 67.7}, {"member": "Ga(OH)₂(H₂O)–AsH₂", "note": "Hydrolysis.", "ωB97M-V": 78.2, "PBE0-D3(BJ)": 65.8, "r²SCAN-D4": 62.3, "LC-ωPBE-D3(BJ)": 61.9, "ωB97M-V in C-PCM": 92.7}], "agreement": {"margin": 4.0, "all methods": {"on_each_member's_sign": {"agree": 2, "disagree": 0}, "on_each_pair's_order": {"agree": 1, "disagree": 0}}, "PBE0-D3(BJ) against ωB97M-V": {"on_each_member's_sign": {"agree": 2, "disagree": 0}, "on_each_pair's_order": {"agree": 1, "disagree": 0}, "mean_difference": -13.0, "mean_absolute_difference_as_percent_of_the_mean_size": 17.4, "mean_absolute_difference_in_changes_between_members_as_percent_of_their_mean_size": 14.3}, "r²SCAN-D4 against ωB97M-V": {"on_each_member's_sign": {"agree": 2, "disagree": 0}, "on_each_pair's_order": {"agree": 1, "disagree": 0}, "mean_difference": -16.2, "mean_absolute_difference_as_percent_of_the_mean_size": 21.7, "mean_absolute_difference_in_changes_between_members_as_percent_of_their_mean_size": 6.5}, "LC-ωPBE-D3(BJ) against ωB97M-V": {"on_each_member's_sign": {"agree": 2, "disagree": 0}, "on_each_pair's_order": {"agree": 1, "disagree": 0}, "mean_difference": -16.2, "mean_absolute_difference_as_percent_of_the_mean_size": 21.7, "mean_absolute_difference_in_changes_between_members_as_percent_of_their_mean_size": 3.9}, "ωB97M-V in C-PCM against ωB97M-V": {"on_each_member's_sign": {"agree": 2, "disagree": 0}, "on_each_pair's_order": {"agree": 1, "disagree": 0}, "mean_difference": 5.85, "mean_absolute_difference_as_percent_of_the_mean_size": 11.6, "mean_absolute_difference_in_changes_between_members_as_percent_of_their_mean_size": 224.7}}}, {"quantity": "the path's highest free energy above the separate reactants at 25 °C, in kJ/mol", "methods_and_checks": ["Each cluster is a free molecule, whose name gives the bond that breaks after a dash, or as atoms 1 and 2 of its SMILES, and one step's rate isn't a film's etch rate. The functionals' values are def2-TZVPD single points by PySCF 2.15.1, in SMD water unless another continuum is named, on B3LYP-D4's structures, which a learned potential proposed, and with B3LYP-D4's vibrations. Any CCSD(T) is Psi4 1.11's DLPNO, with MP2's correction to the basis limit and ωB97M-V's solvation. The separate reactants are the cluster alone, and the etchant with its waters, each at 1 mol/L but for water, which is pure. Every method's barrier is along the path whose top is the lowest found by ωB97M-V, though it may start from a minimum beside that path, and every method's highest free energy is on that same path, which needn't be the lowest by the other methods. These calculations missed their check against measurements. ωB97M-V's barriers are 13 kJ/mol (17%) off on average for molecules in water, and order 49 of 53 clearly different pairs rightly, but its differences are about as far off as the measured ones are large. Against films' etch rates it's 27 kJ/mol (30%) off for Si, Ge and their compounds, and 44 (54%) too low for metals' oxides. It orders only 24 of 35 clear pairs of films rightly, and wrongly makes nitride faster than silica in dilute HF, and Ge slower than Si in H₂O₂.", "A metal starts with at most four neighbours here, fewer than it has in many solids, and so may react far more easily than its film. Its levels include its uptake of water, which is taken to be fast, so they aren't like for like with a nonmetal's. It can take up only the case's own few waters, which it shares with any second metal, so it may still have too few.", "Water's own path also runs in such a bath, so a barrier above water's doesn't mean that this etchant slows the step."], "members": [{"member": "Ga(OH)₂(H₂O)–PH₂", "ωB97M-V": 47.0, "PBE0-D3(BJ)": 27.9, "r²SCAN-D4": 24.9, "LC-ωPBE-D3(BJ)": 34.5, "ωB97M-V in C-PCM": 37.0}, {"member": "Ga(OH)₂(H₂O)–AsH₂", "ωB97M-V": 50.5, "PBE0-D3(BJ)": 31.6, "r²SCAN-D4": 30.7, "LC-ωPBE-D3(BJ)": 34.5, "ωB97M-V in C-PCM": 54.1}], "agreement": {"margin": 4.0, "all methods": {"on_each_member's_sign": {"agree": 2, "disagree": 0}, "on_each_pair's_order": {"agree": 0, "disagree": 0, "too_close_to_tell": 1}}, "PBE0-D3(BJ) against ωB97M-V": {"on_each_member's_sign": {"agree": 2, "disagree": 0}, "on_each_pair's_order": {"agree": 0, "disagree": 0, "too_close_to_tell": 1}, "mean_difference": -19.0, "mean_absolute_difference_as_percent_of_the_mean_size": 39.0, "mean_absolute_difference_in_changes_between_members_as_percent_of_their_mean_size": null}, "r²SCAN-D4 against ωB97M-V": {"on_each_member's_sign": {"agree": 2, "disagree": 0}, "on_each_pair's_order": {"agree": 0, "disagree": 0, "too_close_to_tell": 1}, "mean_difference": -21.0, "mean_absolute_difference_as_percent_of_the_mean_size": 43.0, "mean_absolute_difference_in_changes_between_members_as_percent_of_their_mean_size": null}, "LC-ωPBE-D3(BJ) against ωB97M-V": {"on_each_member's_sign": {"agree": 2, "disagree": 0}, "on_each_pair's_order": {"agree": 0, "disagree": 0, "too_close_to_tell": 1}, "mean_difference": -14.2, "mean_absolute_difference_as_percent_of_the_mean_size": 29.2, "mean_absolute_difference_in_changes_between_members_as_percent_of_their_mean_size": null}, "ωB97M-V in C-PCM against ωB97M-V": {"on_each_member's_sign": {"agree": 2, "disagree": 0}, "on_each_pair's_order": {"agree": 0, "disagree": 0, "too_close_to_tell": 1}, "mean_difference": -3.2, "mean_absolute_difference_as_percent_of_the_mean_size": 13.9, "mean_absolute_difference_in_changes_between_members_as_percent_of_their_mean_size": null}}}]}